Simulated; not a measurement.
{"material": "Fm-3m Co₂MnGa(110) on P4₂/mnm SnO₂(100)", "family": "metals on semiconductors and insulators", "design": {"substrate": "SnO2", "film": "Co2MnGa", "fit": 1}, "method": "One abrupt interface between two stoichiometric slabs in vacuum, at 0 K, with the film strained to the substrate. Indices are on the axes of each space group's standard setting. Each crystal was relaxed beforehand in r²SCAN+rVV10 in VASP. The learned potential PET-MAD ranked its faces and endings, and with D3 chose the arrangement, and but for magnetic metals and some other magnets set the film's thinning and inner displacements and each slab's far face, which DFT holds as they are. r²SCAN+rVV10 in our DFT code (PAW, 480 eV, dipole correction) relaxed up to 6 Å on each side of the interface, and the same atoms of each slab alone, for up to three pairs of endings. The values are those of the pair with the highest work of separation less the cost of its two cuts, which is the potential's less what the bare slabs gain in DFT. Band edges are those of the unstrained bulk crystals in HSE06, plus any spin–orbit shift from r²SCAN in VASP, lined up by the atoms' potentials in each slab's middle, and followed to the interface along any field there.", "check_against_measurements": {"summary": "The barriers were compared with published measurements on 249 pairs, whatever face was measured and with a pair's two barriers related by its measured gap, and were 0.45 eV off for electrons and 0.53 for holes (root mean square), with the largest misses on wide gaps. Their differences between two substrates under one metal beat predicting none, though for electrons only narrowly without the gaps of over 5 eV, but those between two metals on one substrate didn't: they were 0.44 eV off against 0.38, though 70% of those measured at 0.2 eV or more had the right sign. The works were compared with those of 62 pairs, mostly from liquid drops on ceramics or glass and then raised by 28% (the median by which the solid metals' calculated surface energies exceed their liquids' measured surface tensions), and were 0.76 J/m² too high on average, most of all on nitrides, SiC and diamond, and their differences were worse than predicting none (1.04 against 0.54 J/m²). The dipole is unchecked. Where two metals' barriers were calculated to differ by 0.65 eV or more, the measured difference was typically a third of that, so a ranking of metals is the calculation's, and may not hold in real contacts. The 25 electron barriers that were calculated at 0.6 eV or less, with 1.5 eV or more for holes, were 0.5 eV too low on average. About a fifth of the library was added after this comparison: most of its magnets, ordered alloys and semimetals, every crystal of over 24 atoms, and those with Pr, Nd or a noble gas. Eleven electron barriers with those metals, seven of them Cr's, were then 0.77 eV off, or 0.43 without Cr on BN, which was 2.2 eV too low. Three more were stopped unfinished.", "properties": {"electron barrier": {"bar": "missed, with an error in a change of substrate of 0.63 eV, against a bar of 0.40 and 1.31 for predicting no change", "least_change_taken_as_resolved": "0.65 eV"}, "hole barrier": {"bar": "missed, with an error in a change of substrate of 0.80 eV, against a bar of 0.40 and 1.71 for predicting no change", "least_change_taken_as_resolved": "0.8 eV"}}, "failed": {"a barrier's change between two metals on one substrate": "an error of 0.44 eV, against a bar of 0.40 and 0.38 for predicting no change", "work of separation": "an error in a change of 1.04 J/m², against a bar of 0.45 and 0.54 for predicting no change"}}, "warnings": ["r²SCAN often makes a magnetic metal's moments too large, as it may Co₂MnGa's.", "Nothing tests whether the two crystals would react, or whether this interface could be grown. Other faces, endings or oxygen contents can give very different values."], "caution": "Some of these results are doubtful; see the notes after them.", "substrate": {"formula": "SnO2", "space_group": "P4_2/mnm", "lattice_lengths_A": [4.752, 4.752, 3.205], "face": "(100)", "cells_in_the_ending": 1, "outer_planes_before_relaxing": "O, Sn at 0.9 Å, O at 1.8 Å, O at 2.4 Å", "hse06_gap_eV": 2.85, "r2scan_rvv10_gap_without_spin_orbit_coupling_eV": 1.75, "spin_orbit_coupling_included": true, "bare_ionisation_energy_eV": 9.28, "bare_electron_affinity_eV": 6.43}, "film": {"formula": "Co2MnGa", "space_group": "Fm-3m", "lattice_lengths_A": [5.66, 5.66, 5.66], "face": "(110)", "cells_in_the_ending": 1, "outer_planes_before_relaxing": "Co₂MnGa, Co₂MnGa at 2.0 Å", "note": "The lattice lengths are the unstrained crystal's, and the bare levels the strained film's.", "bare_work_function_eV": 4.77}, "fit": "2 cells of Co₂MnGa(110) on 3 of SnO₂(100), with [001] along [01-1], in 45.7 Å² and 120 atoms; the film is strained by +2.8% and −1.9% in the plane and −0.5% along its normal", "values": {"electron_barrier_eV": -0.32, "hole_barrier_eV": 3.17, "work_of_separation_J_per_m2": 2.2, "shortest_distance_across_A": 1.91, "interface_dipole_eV": -1.34}, "standard_errors": {"electron_barrier_eV": 0.32, "hole_barrier_eV": 0.32, "interface_dipole_eV": 0.32}, "definitions": {"electron_barrier_eV": "The substrate's conduction edge less the Fermi level.", "hole_barrier_eV": "The Fermi level less the substrate's valence edge.", "work_of_separation_J_per_m2": "The energy to part the interface into two relaxed slabs, with the film still strained.", "shortest_distance_across_A": "The shortest distance between an atom of the substrate and one of the film.", "interface_dipole_eV": "How far joining raises the film's levels against the substrate's, from where a common vacuum level puts them.", "standard_errors": "Rough allowances for tied endings, a field in a slab, charge in r²SCAN's bands or a semimetal's gap on the k-mesh. They aren't statistical, and leave out the method's own error."}, "search": ["the learned potential PET-MAD, with D3's dispersion, relaxed 32 placings, and has a work of separation of 2.23 J/m² for this one", "SnO₂ ends, before relaxing and in one cell of its face, in O, Sn at 0.9 Å, O at 1.8 Å, O at 2.4 Å", "Co₂MnGa ends, before relaxing and in one cell of its face, in Co₂MnGa, Co₂MnGa at 2.0 Å", "the potential has no spin, and was given Ni in place of Co and Cr in place of Mn", "in the search, magnetic Co₂MnGa kept its bulk's structure throughout"], "other_endings": [], "bonding": "shortest distance across 1.91 Å (Co–O, the film's atom first); contacts within 1.17 times their covalent radii and 0.7 Å of both atoms' shortest: Co–O 8.8 per nm² at 1.91–2.20 Å, Mn–O 8.8 per nm² at 1.96–2.18 Å, Co–Sn 6.6 per nm² at 2.54–2.71 Å, Ga–Sn 2.2 per nm² at 2.87 Å", "magnetism": ["bulk Co₂MnGa is ferromagnetic, with 0.8 µB on Co and 3.0 µB on Mn and 4.4 µB for each formula unit, which came lowest from 10 collinear starts in VASP's r²SCAN before it was relaxed, by 36 meV for each magnetic atom; longer and non-collinear orders weren't tried, and the real crystal's may differ", "in our DFT code's spheres, which differ from VASP's, its magnetic atoms nearest the interface have 1.4 to 1.7 µB on Co and 3.3 to 3.4 µB on Mn, against 1.6 µB on Co and 3.4 µB on Mn at the bare face; inside the slab they have 0.8 to 0.9 µB on Co and 2.9 µB on Mn", "with spins started as in the bulk, the joined cell has 63.6 µB, and its parts 62.5"], "moments_of_the_structures_atoms_bohr_magnetons": [-0.0, -0.0, -0.0, -0.0, -0.0, -0.0, -0.0, -0.0, -0.0, 0.0, -0.0, 0.0, 0.0, 0.0, 0.0, 0.0, 0.0, 0.0, -0.0, 0.0, 0.0, -0.01, -0.01, 0.06, -0.0, -0.0, -0.0, -0.0, -0.0, -0.0, -0.0, -0.0, -0.0, 0.0, -0.0, 0.0, 0.0, 0.0, 0.0, 0.0, 0.0, 0.0, 0.0, 0.0, 0.01, -0.01, 0.01, 0.03, -0.0, -0.0, -0.0, -0.0, -0.0, -0.0, -0.0, -0.0, -0.0, 0.0, -0.0, 0.0, 0.0, 0.0, 0.0, 0.0, 0.0, 0.0, 0.0, 0.0, -0.0, -0.01, -0.01, 0.03, 1.51, 1.5, 3.45, -0.09, 1.05, 1.05, 2.97, -0.07, 0.84, 0.86, 2.94, -0.07, 0.92, 0.92, 2.89, -0.07, 1.08, 1.21, 3.09, -0.07, 1.38, 1.7, 3.3, -0.06, 1.51, 1.51, 3.45, -0.09, 1.05, 1.04, 2.97, -0.07, 0.85, 0.83, 2.88, -0.07, 0.97, 0.97, 2.94, -0.07, 1.28, 1.17, 3.13, -0.06, 1.53, 1.38, 3.39, -0.06], "structure": {"cell_A": [[3.205, 4.752, 0.0], [-6.41, 4.752, 0.0], [0.0, 0.0, 44.8]], "symbols": "O Sn O O Sn O O Sn O O Sn O O Sn O O Sn O O Sn O O Sn O O Sn O O Sn O O Sn O O Sn O O Sn O O Sn O O Sn O O Sn O O Sn O O Sn O O Sn O O Sn O O Sn O O Sn O O Sn O O Sn O Co Co Mn Ga Co Co Mn Ga Co Co Mn Ga Co Co Mn Ga Co Co Mn Ga Co Co Mn Ga Co Co Mn Ga Co Co Mn Ga Co Co Mn Ga Co Co Mn Ga Co Co Mn Ga Co Co Mn Ga", "substrate_atoms": 72, "positions_from_the_learned_potential_A": [[-3.21, 6.48, 7.24], [-1.6, 7.07, 8.27], [-3.2, 8.18, 9.13], [-1.6, 5.72, 9.79], [-3.21, 4.76, 10.68], [-4.81, 3.82, 11.58], [-3.2, 6.2, 12.13], [-1.6, 7.13, 13.05], [-3.2, 8.05, 13.97], [-1.6, 5.68, 14.5], [-3.2, 4.75, 15.42], [-4.81, 3.83, 16.35], [-3.2, 6.2, 16.88], [-1.6, 7.13, 17.8], [-3.2, 8.05, 18.72], [-1.6, 5.68, 19.25], [-3.2, 4.75, 20.18], [-4.82, 3.86, 21.14], [-3.22, 6.18, 21.69], [-1.6, 7.11, 22.5], [-3.2, 7.94, 23.59], [-1.48, 5.71, 24.01], [-3.14, 4.87, 24.68], [-3.29, 5.99, 26.41], [-0.0, 1.73, 7.24], [-4.81, 7.07, 8.27], [0.0, 3.43, 9.13], [-4.81, 5.72, 9.79], [-0.0, 0.01, 10.68], [1.6, 3.82, 11.58], [0.0, 1.45, 12.13], [1.6, 2.38, 13.05], [0.0, 3.3, 13.97], [-4.81, 5.68, 14.5], [0.0, 0.0, 15.42], [1.6, 3.83, 16.35], [-0.0, 1.45, 16.88], [1.6, 2.38, 17.8], [0.0, 3.3, 18.72], [-4.81, 5.68, 19.25], [0.0, 0.0, 20.18], [1.61, 3.87, 21.15], [0.01, 1.46, 21.65], [1.58, 2.42, 22.56], [-0.03, 3.3, 23.55], [-4.85, 5.6, 23.93], [-3.19, 9.49, 24.95], [1.0, 2.81, 25.95], [-0.0, 6.48, 7.24], [-1.6, 2.32, 8.27], [-3.2, 3.43, 9.13], [1.6, 5.72, 9.79], [-0.0, 4.76, 10.68], [-1.6, 3.82, 11.58], [0.0, 6.2, 12.13], [-1.6, 2.38, 13.05], [-3.2, 3.3, 13.97], [1.6, 5.68, 14.5], [-0.0, 4.75, 15.42], [-1.6, 3.83, 16.35], [0.0, 6.2, 16.88], [-1.6, 2.38, 17.8], [-3.2, 3.3, 18.72], [1.6, 5.68, 19.25], [-0.0, 4.75, 20.18], [-1.6, 3.86, 21.16], [0.02, 6.22, 21.62], [-1.59, 2.35, 22.56], [-3.21, 3.24, 23.51], [1.61, 5.63, 24.05], [0.02, 4.71, 25.1], [-1.89, 3.92, 26.04], [0.24, 1.57, 37.56], [1.84, 3.95, 37.56], [1.04, 6.32, 37.56], [-0.57, 3.95, 37.56], [0.24, 5.13, 35.57], [-1.37, 2.76, 35.57], [1.04, 2.76, 35.57], [2.64, 5.13, 35.57], [0.24, 1.57, 33.58], [1.84, 3.95, 33.58], [1.04, 6.32, 33.58], [-0.57, 3.95, 33.58], [0.24, 5.13, 31.59], [-1.37, 2.76, 31.59], [1.04, 2.76, 31.59], [2.64, 5.13, 31.59], [0.24, 1.57, 29.6], [1.84, 3.95, 29.6], [1.04, 6.32, 29.6], [-0.57, 3.95, 29.6], [0.24, 5.13, 27.6], [-1.37, 2.76, 27.6], [1.04, 2.76, 27.6], [2.64, 5.13, 27.6], [-2.97, 3.95, 37.56], [-1.37, 6.32, 37.56], [-2.17, 8.7, 37.56], [-3.77, 6.32, 37.56], [-2.97, 7.51, 35.57], [-4.57, 5.13, 35.57], [-2.17, 5.13, 35.57], [-0.57, 7.51, 35.57], [-2.97, 3.95, 33.58], [-1.37, 6.32, 33.58], [-2.17, 8.7, 33.58], [-3.77, 6.32, 33.58], [-2.97, 7.51, 31.59], [-4.57, 5.13, 31.59], [-2.17, 5.13, 31.59], [-0.57, 7.51, 31.59], [-2.97, 3.95, 29.6], [-1.37, 6.32, 29.6], [-2.17, 8.7, 29.6], [-3.77, 6.32, 29.6], [-2.97, 7.51, 27.6], [-4.57, 5.13, 27.6], [-2.17, 5.13, 27.6], [-0.57, 7.51, 27.6]], "relaxed_positions_A": [[-3.21, 6.48, 7.24], [-1.6, 7.07, 8.27], [-3.2, 8.18, 9.13], [-1.6, 5.72, 9.79], [-3.21, 4.76, 10.68], [-4.81, 3.82, 11.58], [-3.2, 6.2, 12.13], [-1.6, 7.13, 13.05], [-3.2, 8.05, 13.97], [-1.6, 5.68, 14.5], [-3.2, 4.75, 15.42], [-4.81, 3.83, 16.35], [-3.2, 6.2, 16.88], [-1.6, 7.13, 17.8], [-3.2, 8.05, 18.72], [-1.6, 5.68, 19.25], [-3.2, 4.75, 20.18], [-4.81, 3.83, 21.1], [-3.22, 6.22, 21.61], [-1.62, 7.11, 22.52], [-3.19, 8.03, 23.51], [-1.68, 5.69, 24.03], [-3.27, 4.7, 24.88], [-3.37, 6.17, 26.58], [-0.0, 1.73, 7.24], [-4.81, 7.07, 8.27], [0.0, 3.43, 9.13], [-4.81, 5.72, 9.79], [-0.0, 0.01, 10.68], [1.6, 3.82, 11.58], [0.0, 1.45, 12.13], [1.6, 2.38, 13.05], [0.0, 3.3, 13.97], [-4.81, 5.68, 14.5], [0.0, 0.0, 15.42], [1.6, 3.83, 16.35], [0.0, 1.45, 16.88], [1.6, 2.38, 17.8], [0.0, 3.3, 18.72], [-4.81, 5.68, 19.25], [0.0, 0.0, 20.18], [1.61, 3.84, 21.11], [0.0, 1.48, 21.61], [1.59, 2.4, 22.56], [-0.01, 3.37, 23.46], [-4.83, 5.67, 23.94], [-3.17, 9.43, 25.01], [1.45, 3.76, 25.92], [-0.0, 6.48, 7.24], [-1.6, 2.32, 8.27], [-3.2, 3.43, 9.13], [1.6, 5.72, 9.79], [-0.0, 4.76, 10.68], [-1.6, 3.82, 11.58], [0.0, 6.2, 12.13], [-1.6, 2.38, 13.05], [-3.2, 3.3, 13.97], [1.6, 5.68, 14.5], [0.0, 4.75, 15.42], [-1.6, 3.83, 16.35], [0.0, 6.2, 16.88], [-1.6, 2.38, 17.8], [-3.2, 3.3, 18.72], [1.6, 5.68, 19.25], [0.0, 4.75, 20.18], [-1.61, 3.83, 21.11], [0.01, 6.17, 21.66], [-1.58, 2.37, 22.55], [-3.21, 3.22, 23.47], [1.69, 5.71, 24.08], [-0.01, 4.85, 24.91], [-1.56, 3.81, 25.89], [0.57, 1.48, 37.58], [2.17, 3.86, 37.58], [1.37, 6.24, 37.58], [-0.24, 3.86, 37.58], [0.57, 5.05, 35.59], [-1.04, 2.67, 35.59], [1.37, 2.67, 35.59], [2.97, 5.05, 35.59], [0.57, 1.48, 33.59], [2.17, 3.86, 33.59], [1.37, 6.24, 33.59], [-0.24, 3.86, 33.59], [0.56, 5.04, 31.57], [-1.02, 2.68, 31.57], [1.37, 2.69, 31.62], [2.95, 5.04, 31.6], [0.59, 1.54, 29.65], [2.17, 3.79, 29.56], [1.35, 6.24, 29.58], [-0.24, 3.87, 29.52], [0.6, 5.05, 27.48], [-1.14, 2.64, 27.34], [1.37, 2.52, 27.44], [2.93, 5.18, 27.82], [-2.64, 3.86, 37.58], [-1.04, 6.24, 37.58], [-1.84, 8.61, 37.58], [-3.44, 6.24, 37.58], [-2.64, 7.42, 35.59], [-4.24, 5.05, 35.59], [-1.84, 5.05, 35.59], [-0.24, 7.42, 35.59], [-2.64, 3.86, 33.59], [-1.04, 6.24, 33.59], [-1.84, 8.61, 33.59], [-3.44, 6.24, 33.59], [-2.63, 7.43, 31.62], [-4.25, 5.05, 31.63], [-1.84, 5.03, 31.6], [-0.22, 7.42, 31.6], [-2.64, 3.85, 29.57], [-1.08, 6.22, 29.61], [-1.82, 8.64, 29.65], [-3.45, 6.2, 29.68], [-2.63, 7.54, 27.68], [-4.58, 4.62, 27.05], [-1.9, 5.09, 27.55], [-0.28, 7.31, 27.65]], "largest_force_eV_per_A": 0.044}, "notes_on_the_results": {"known_limit": "The crystals have begun to react or mix, which the values include, where atoms have lost at least half of their shortest bonds to their own crystal and are bonded to the other: 1 O of SnO₂ (from Sn to Co). Against measurements of liquid metals on crystals with a gap, this method's works of separation did worse than predicting no change. They are those of ideal, clean faces, and can be many times the measured ones, above all on diamond, SiC and nitrides.", "warnings": ["The Fermi level has reached r²SCAN's own conduction band, whose carriers hold it back, so the barriers are less sure. The edges are read just behind the relaxed atoms.", "A negative barrier's size isn't reliable, since the edges were corrected after the charge had settled, and the k-mesh misses the band's extremum. It means that there is little or no barrier, and that the other is about the gap.", "The joined cell has rearranged, moving an atom of O in SnO₂ by 3.1 Å, and another search could end elsewhere."]}, "run_times": ["structure search with the learned potential PET-MAD and D3 (120 atoms): 298 s on 16 vCPUs (AMD EPYC).", "r²SCAN+rVV10 potentials and edges of a bulk crystal in our DFT code (6 atoms): 6 s on 16 vCPUs (Intel Xeon).", "HSE06 band edges of a bulk crystal in our DFT code (6 atoms): 5 s on 16 vCPUs (AMD EPYC).", "r²SCAN+rVV10 relaxation of a slab in our DFT code, 5 runs (48 to 120 atoms): 56 to 3,885 s each on 16 vCPUs (AMD EPYC, Intel Xeon).", "r²SCAN+rVV10 single point of a slab in our DFT code (120 atoms): 400 s on 60 vCPUs (AMD EPYC).", "r²SCAN+rVV10 single point of a slab in our DFT code, 2 runs (48 to 72 atoms): 79 to 83 s each on 16 vCPUs (AMD EPYC, Intel Xeon)."]}